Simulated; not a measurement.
{"formula": "Gd5In3O", "space_group": "I4/mcm", "property": "altermagnetism and spin splitting", "method": {"name": "r²SCAN", "program": "dft", "known_error": "Its classing of a given order agreed with a second analysis for all 137 antiferromagnets in our tests, so it is as sure as the calculated order and structure."}, "notes": ["These values belong to the calculated collinear order, which may well not be the real one, and another order would have others.", "The remaining notes are on the crystal's structure and ground state.", "r²SCAN can choose the wrong magnetic order in a metal."], "caution": "Some of these results are doubtful; see the notes after them.", "values": {"is_altermagnet": false, "largest_spin_moment_within_a_sphere_μB": 7.23, "best_other_order_less_best_altermagnet_meV_per_magnetic_atom": -3.4}, "structure": {"cell": {"a": 8.217, "c": 14.377}, "sites": [["Gd", "4c", 0, 0, 0], ["Gd", "16l", 0.1541, 0.6541, 0.155], ["In", "4a", 0, 0, 0.25], ["In", "8h", 0.3677, 0.8677, 0], ["O", "4b", 0, 0.5, 0.25]], "relaxed_in": "r²SCAN", "starting_structure": "a guess, made by putting other elements into another crystal's structure, and relaxing or resizing it with learned potentials"}, "ground_state": {"method": "r²SCAN", "program": "dft", "energy_above_hull_meV_per_atom": 0, "magnetic_order": "antiferromagnetic"}, "notes_on_the_results": {"notes": ["In the calculated order, spins are parallel out to 3.72 Å, and opposed in half of the Gd1–Gd2 pairs at 3.83 Å and in none of the Gd2–Gd2 pairs at 4.40 Å. An element's sites are numbered as they come in the structure. The real crystal's pattern can be another.", "It isn't an altermagnet, since a translation takes one spin's atoms to the other's, which makes the two spins' bands the same at every k-point. Of the orders that were searched, the best altermagnet lies within 4 meV per Gd of it, which is too close to rank.", "The remaining notes are on the crystal's structure and ground state.", "In its magnetic order, a distortion shifts atoms by up to 0.01 Å, which is averaged out in the structure that is given."]}}